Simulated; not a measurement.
{"material": "R-3c AlF₃(10-14) on F-43m SiGe(110)", "family": "junctions of semiconductors and insulators", "design": {"substrate": "SiGe", "film": "AlF3", "fit": 1}, "method": "One abrupt interface between two stoichiometric slabs in vacuum, at 0 K, with the film strained to the substrate. Each crystal was relaxed beforehand in r²SCAN+rVV10 in VASP. The learned potential PET-MAD ranked its faces and endings, and with D3 chose the arrangement, and but for a ferromagnet set the film's thinning and inner displacements and each slab's far face, which DFT holds as they are. r²SCAN+rVV10 in our DFT code (PAW, 480 eV, dipole correction) relaxed up to 6 Å on each side of the interface, and the same atoms of each slab alone, for up to three pairs of endings. The values are those of the pair with the highest work of separation less what its two cuts cost in the potential. Band edges are those of the unstrained bulk crystals in HSE06, plus any spin–orbit shift from r²SCAN in VASP, lined up by the atoms' potentials in each slab's middle, and followed to the interface along any field there.", "check_against_measurements": {"summary": "The valence offsets were compared with published measurements on 103 pairs, whatever face was measured, and the conduction offsets on 40, many of them derived from measured gaps. They were 0.91 and 0.93 eV off (root mean square). Half of the valence offsets were within 0.38 eV, but 19 missed by over 1 eV, and the worst by 3.9 eV. Sorted afterwards, those with a face that is said to be made neutral by a partly filled plane, or with a warning of a field, did no better than predicting no change, and those with a gap of over 6 eV were about 1.2 eV off. The work and the dipole are unchecked. About a fifth of the library was added after this comparison: most of its magnets, ordered alloys and semimetals, every crystal of over 24 atoms, and those with Pr, Nd or a noble gas.", "properties": {"valence offset": {"bar": "missed, with a mean error in a change of 0.92 eV, against a bar of 0.35 and 1.76 for predicting no change", "least_change_taken_as_resolved": "0.95 eV"}, "conduction offset": {"bar": "missed, with a mean error in a change of 0.70 eV, against a bar of 0.35 and 1.42 for predicting no change", "least_change_taken_as_resolved": "0.95 eV"}}}, "warnings": ["Nothing tests whether the two crystals would react, or whether this interface could be grown. Other faces, endings or oxygen contents can give very different values."], "caution": "Some of these results are doubtful; see the notes after them.", "substrate": {"formula": "SiGe", "space_group": "F-43m", "lattice_lengths_A": [5.53, 5.53, 5.53], "face": "(110)", "cells_in_the_ending": 1, "outer_planes_before_relaxing": "SiGe, SiGe at 2.0 Å", "hse06_gap_eV": 1.01, "spin_orbit_coupling_included": true, "bare_ionisation_energy_eV": 5.11, "bare_electron_affinity_eV": 4.1}, "film": {"formula": "AlF3", "space_group": "R-3c", "lattice_lengths_A": [4.795, 4.795, 12.48], "face": "(10-14)", "cells_in_the_ending": 1, "outer_planes_before_relaxing": "F₂, Al₂F₂ at 1.0 Å, F₂ at 2.0 Å, F₂ at 2.5 Å", "hse06_gap_eV": 10.75, "spin_orbit_coupling_included": false, "bare_ionisation_energy_eV": 14.05, "bare_electron_affinity_eV": 3.3}, "fit": "2 cells of AlF₃(10-14) on 3 of SiGe(110), with [20-2-1] along [1-1-2], in 64.9 Å² and 206 atoms; the film is strained by −0.1% and −2.2% in the plane and −0.1% along its normal", "values": {"valence_offset_eV": -7.74, "conduction_offset_eV": 2.0, "work_of_separation_J_per_m2": 0.63, "shortest_distance_across_A": 1.85, "interface_dipole_eV": 1.2, "alignment": "straddling (type I), with the lower conduction edge in SiGe and the higher valence edge in SiGe"}, "standard_errors": {"work_of_separation_J_per_m2": 0.02, "valence_offset_eV": 0.02, "conduction_offset_eV": 0.02, "interface_dipole_eV": 0.03, "shortest_distance_across_A": 0.03}, "definitions": {"valence_offset_eV": "The film's valence edge less the substrate's.", "conduction_offset_eV": "The film's conduction edge less the substrate's.", "work_of_separation_J_per_m2": "The energy to part the interface into two relaxed slabs, with the film still strained.", "shortest_distance_across_A": "The shortest distance between an atom of the substrate and one of the film.", "interface_dipole_eV": "How far joining raises the film's levels against the substrate's, from where a common vacuum level puts them.", "standard_errors": "Rough allowances for tied endings, a field in a slab or charge in r²SCAN's bands. They aren't statistical, and leave out the method's own error."}, "search": ["the learned potential PET-MAD, with D3's dispersion, relaxed 64 placings of 3 pairs of endings, and has a work of separation of 0.73 J/m² for this one", "SiGe ends, before relaxing and in one cell of its face, in SiGe, SiGe at 2.0 Å", "AlF₃ ends, before relaxing and in one cell of its face, in F₂, Al₂F₂ at 1.0 Å, F₂ at 2.0 Å, F₂ at 2.5 Å"], "other_endings": ["in the same DFT with AlF₃ ending in F₂, Al₂F₂ at 1.5 Å, F₂ at 2.5 Å, F₂ at 3.0 Å, which ranks 0.04 J/m² behind: valence offset −7.71 eV, conduction offset +2.03 eV, dipole +1.25 eV and work of separation 0.59 J/m²", "in the same DFT with AlF₃ ending in F, F at 0.5 Å, Al₂F₂ at 1.5 Å, F₂ at 2.5 Å, which ranks 0.08 J/m² behind: valence offset −7.26 eV, conduction offset +2.47 eV, dipole +1.70 eV and work of separation 0.56 J/m²", "another pair of endings ties with the first, in this ranking or in the potential's alone, so its values could have come first"], "bonding": "shortest distance across 1.85 Å (F–Si, the film's atom first); contacts within 1.17 times their covalent radii and 0.7 Å of both atoms' shortest: F–Si 3.1 per nm² at 1.85–1.91 Å, Al–Ge 3.1 per nm² at 2.62–2.70 Å", "structure": {"cell_A": [[3.911, 5.53, 0.0], [-7.821, 5.53, 0.0], [0.0, 0.0, 57.6]], "symbols": "Ge Si Ge Si Ge Si Ge Si Ge Si Ge Si Ge Si Ge Si Ge Si Ge Si Ge Si Ge Si H H Ge Si Ge Si Ge Si Ge Si Ge Si Ge Si Ge Si Ge Si Ge Si Ge Si Ge Si Ge Si H H Ge Si Ge Si Ge Si Ge Si Ge Si Ge Si Ge Si Ge Si Ge Si Ge Si Ge Si Ge Si H H F F Al Al F F F F F F Al Al F F F F F F Al Al F F F F F F Al Al F F F F F F Al Al F F F F F F Al Al F F F F F F Al Al F F F F F F Al Al F F F F F F Al Al F F F F F F Al Al F F F F F F Al Al F F F F F F Al Al F F F F F F Al Al F F F F F F Al Al F F F F F F Al Al F F F F F F Al Al F F F F", "substrate_atoms": 78, "positions_from_the_learned_potential_A": [[-1.95, 8.28, 7.92], [0.01, 6.93, 7.91], [-3.9, 5.53, 9.84], [-5.86, 4.15, 9.84], [-1.95, 8.3, 11.8], [-3.91, 6.91, 11.8], [-3.91, 5.53, 13.75], [-1.96, 9.68, 13.75], [-1.96, 8.3, 15.71], [-3.91, 6.91, 15.71], [-3.91, 11.06, 17.66], [-1.96, 9.68, 17.66], [-1.96, 8.3, 19.62], [-3.91, 6.91, 19.62], [-3.91, 5.53, 21.57], [-1.96, 9.68, 21.57], [-1.96, 8.3, 23.53], [-3.91, 6.91, 23.53], [-3.92, 5.53, 25.46], [-1.94, 9.64, 25.54], [-1.94, 8.27, 27.55], [-3.91, 6.95, 27.38], [-3.9, 5.53, 29.19], [-5.94, 4.39, 29.31], [-1.95, 9.17, 6.67], [0.01, 6.05, 6.7], [-5.86, 8.28, 7.92], [-3.9, 6.93, 7.91], [-7.81, 5.53, 9.84], [1.96, 4.15, 9.84], [-5.86, 8.3, 11.8], [0.0, 1.38, 11.8], [0.0, 0.0, 13.75], [1.96, 4.15, 13.75], [1.96, 2.77, 15.71], [0.0, 1.38, 15.71], [-0.0, 5.53, 17.66], [1.96, 4.15, 17.66], [-5.87, 8.3, 19.62], [-0.0, 1.38, 19.62], [0.0, 0.0, 21.57], [1.96, 4.15, 21.57], [-5.87, 8.3, 23.53], [-0.0, 1.38, 23.53], [-7.79, 5.53, 25.5], [1.95, 4.19, 25.46], [1.98, 2.81, 27.39], [0.03, 1.42, 27.44], [-0.0, 0.28, 29.52], [2.02, 4.33, 29.23], [1.96, 3.64, 6.67], [-3.9, 6.05, 6.7], [-1.95, 2.75, 7.92], [0.01, 1.4, 7.91], [0.01, 5.53, 9.84], [-1.95, 4.15, 9.84], [-1.95, 2.77, 11.8], [0.0, 6.91, 11.8], [-0.0, 5.53, 13.75], [-1.96, 4.15, 13.75], [-1.96, 2.77, 15.71], [-0.0, 6.91, 15.71], [-3.91, 5.53, 17.66], [-1.96, 4.15, 17.66], [-1.96, 2.77, 19.62], [0.0, 6.91, 19.62], [-0.0, 5.53, 21.57], [-1.96, 4.15, 21.57], [-1.96, 2.77, 23.53], [0.0, 6.91, 23.53], [-0.03, 5.53, 25.52], [-1.98, 4.13, 25.47], [-2.01, 2.64, 27.33], [-0.05, 6.78, 27.59], [-0.04, 5.44, 29.65], [-2.01, 4.15, 29.11], [-1.95, 3.64, 6.67], [0.01, 0.52, 6.7], [1.17, 6.0, 50.93], [0.53, 2.33, 50.89], [-0.25, 2.54, 49.46], [1.6, 5.37, 49.47], [0.19, 4.27, 49.37], [-0.83, 0.85, 49.38], [2.57, 4.11, 48.6], [-1.76, 3.03, 48.6], [0.7, 2.25, 47.99], [1.01, 6.17, 48.0], [-0.44, 6.58, 47.04], [-2.35, 3.78, 47.04], [-7.71, 5.51, 47.01], [-0.93, 4.86, 47.02], [-1.43, 2.57, 46.07], [2.03, 4.27, 46.07], [0.51, 6.25, 45.52], [0.95, 1.8, 45.52], [-0.51, 2.27, 44.55], [1.44, 5.04, 44.55], [0.02, 3.97, 44.54], [2.87, 6.1, 44.55], [2.37, 3.85, 43.55], [-1.94, 2.75, 43.56], [0.43, 1.96, 43.04], [0.84, 5.83, 43.04], [-0.59, 6.3, 42.05], [-2.55, 3.54, 42.05], [-3.97, 10.77, 42.05], [-1.12, 4.61, 42.06], [-1.62, 2.35, 41.06], [1.89, 4.02, 41.06], [0.35, 5.99, 40.55], [0.76, 1.57, 40.55], [-0.67, 2.04, 39.56], [1.28, 4.81, 39.56], [-0.14, 3.74, 39.56], [2.71, 5.87, 39.57], [2.21, 3.62, 38.57], [-2.11, 2.52, 38.57], [0.27, 1.73, 38.06], [0.68, 5.6, 38.06], [-0.75, 6.08, 37.07], [-2.71, 3.31, 37.07], [-4.13, 10.54, 37.07], [-1.28, 4.38, 37.08], [-1.8, 2.09, 36.05], [1.71, 3.76, 36.05], [0.17, 5.78, 35.54], [0.62, 1.31, 35.51], [-0.82, 1.75, 34.59], [1.06, 4.57, 34.59], [-0.35, 3.47, 34.55], [2.54, 5.58, 34.55], [1.87, 3.23, 33.57], [-2.25, 2.19, 33.54], [0.05, 1.41, 32.96], [0.54, 5.36, 33.02], [-0.96, 5.93, 32.07], [-6.9, 5.67, 32.02], [-4.4, 10.1, 32.21], [-1.41, 4.15, 32.22], [-2.54, 3.01, 30.48], [2.24, 3.18, 30.62], [-2.74, 8.76, 50.93], [-3.38, 5.1, 50.89], [-4.16, 5.3, 49.46], [-2.31, 8.13, 49.47], [-3.72, 7.04, 49.37], [-4.74, 3.62, 49.38], [-1.34, 6.88, 48.6], [-5.67, 5.8, 48.6], [-3.21, 5.02, 47.99], [-2.9, 8.94, 48.0], [-4.35, 9.34, 47.04], [-6.26, 6.54, 47.04], [-3.8, 2.74, 47.01], [-4.84, 7.63, 47.02], [-5.34, 5.34, 46.07], [-1.88, 7.03, 46.07], [-3.4, 9.02, 45.52], [-2.96, 4.56, 45.52], [-4.42, 5.04, 44.55], [-2.47, 7.8, 44.55], [-3.89, 6.73, 44.54], [-1.04, 8.87, 44.55], [-1.54, 6.61, 43.55], [-5.86, 5.51, 43.56], [-3.48, 4.73, 43.04], [-3.07, 8.59, 43.04], [-4.5, 9.07, 42.05], [-6.46, 6.3, 42.05], [-0.06, 8.0, 42.05], [-5.03, 7.37, 42.06], [-5.53, 5.12, 41.06], [-2.03, 6.78, 41.06], [-3.56, 8.76, 40.55], [-3.15, 4.33, 40.55], [-4.58, 4.81, 39.56], [-2.63, 7.57, 39.56], [-4.05, 6.51, 39.56], [-1.2, 8.64, 39.57], [-1.7, 6.39, 38.57], [-6.02, 5.28, 38.57], [-3.64, 4.5, 38.06], [-3.23, 8.36, 38.06], [-4.66, 8.84, 37.07], [-6.62, 6.08, 37.07], [-0.22, 7.77, 37.07], [-5.2, 7.14, 37.08], [-5.71, 4.87, 36.07], [-2.22, 6.55, 36.12], [-3.73, 8.54, 35.52], [-3.31, 4.09, 35.52], [-4.78, 4.58, 34.6], [-2.78, 7.31, 34.62], [-4.24, 6.28, 34.57], [-1.37, 8.41, 34.54], [-1.78, 6.15, 33.69], [-6.21, 4.99, 33.54], [-3.83, 4.37, 33.01], [-3.42, 8.01, 33.04], [-4.91, 8.41, 32.26], [-2.86, 3.17, 32.23], [-0.32, 7.63, 32.07], [-5.42, 6.73, 31.97], [-2.09, 9.67, 31.11], [-2.42, 6.39, 31.3]], "relaxed_positions_A": [[-1.95, 8.28, 7.92], [0.01, 6.93, 7.91], [-3.9, 5.53, 9.84], [-5.86, 4.15, 9.84], [-1.95, 8.3, 11.8], [-3.91, 6.91, 11.8], [-3.91, 5.53, 13.75], [-1.96, 9.68, 13.75], [-1.96, 8.3, 15.71], [-3.91, 6.91, 15.71], [-3.91, 11.06, 17.66], [-1.96, 9.68, 17.66], [-1.96, 8.3, 19.62], [-3.91, 6.91, 19.62], [-3.91, 5.53, 21.57], [-1.96, 9.68, 21.57], [-1.96, 8.3, 23.53], [-3.91, 6.91, 23.53], [-3.93, 5.53, 25.45], [-1.95, 9.66, 25.51], [-1.99, 8.22, 27.48], [-3.95, 6.89, 27.38], [-3.94, 5.78, 29.46], [-5.87, 4.51, 29.0], [-1.95, 9.17, 6.67], [0.01, 6.05, 6.7], [-5.86, 8.28, 7.92], [-3.9, 6.93, 7.91], [-7.81, 5.53, 9.84], [1.96, 4.15, 9.84], [-5.86, 8.3, 11.8], [0.0, 1.38, 11.8], [0.0, 0.0, 13.75], [1.96, 4.15, 13.75], [1.96, 2.77, 15.71], [0.0, 1.38, 15.71], [0.0, 5.53, 17.66], [1.96, 4.15, 17.66], [-5.87, 8.3, 19.62], [0.0, 1.38, 19.62], [0.0, 0.0, 21.57], [1.96, 4.15, 21.57], [-5.87, 8.3, 23.53], [0.0, 1.38, 23.53], [-7.81, 5.55, 25.52], [1.95, 4.19, 25.46], [1.98, 2.8, 27.4], [-0.0, 1.45, 27.46], [0.02, 0.27, 29.54], [2.03, 4.34, 29.23], [1.96, 3.64, 6.67], [-3.9, 6.05, 6.7], [-1.95, 2.75, 7.92], [0.01, 1.4, 7.91], [0.01, 5.53, 9.84], [-1.95, 4.15, 9.84], [-1.95, 2.77, 11.8], [0.0, 6.91, 11.8], [0.0, 5.53, 13.75], [-1.96, 4.15, 13.75], [-1.96, 2.77, 15.71], [0.0, 6.91, 15.71], [-3.91, 5.53, 17.66], [-1.96, 4.15, 17.66], [-1.96, 2.77, 19.62], [0.0, 6.91, 19.62], [0.0, 5.53, 21.57], [-1.96, 4.15, 21.57], [-1.96, 2.77, 23.53], [0.0, 6.91, 23.53], [-0.03, 5.54, 25.53], [-1.98, 4.15, 25.46], [-2.02, 2.71, 27.37], [-0.04, 6.82, 27.58], [-0.04, 5.46, 29.65], [-2.09, 4.3, 29.08], [-1.95, 3.64, 6.67], [0.01, 0.52, 6.7], [1.25, 6.02, 50.96], [0.61, 2.36, 50.93], [-0.18, 2.57, 49.49], [1.68, 5.4, 49.5], [0.27, 4.3, 49.41], [-0.76, 0.88, 49.41], [2.64, 4.14, 48.64], [-1.69, 3.06, 48.64], [0.77, 2.28, 48.02], [1.09, 6.2, 48.04], [-0.36, 6.6, 47.08], [-2.27, 3.81, 47.07], [-7.64, 5.54, 47.05], [-0.85, 4.89, 47.05], [-1.36, 2.6, 46.11], [2.1, 4.3, 46.11], [0.59, 6.28, 45.56], [1.02, 1.83, 45.55], [-0.44, 2.3, 44.58], [1.52, 5.06, 44.58], [0.09, 4.0, 44.58], [2.94, 6.13, 44.59], [2.44, 3.88, 43.59], [-1.87, 2.78, 43.59], [0.51, 1.99, 43.08], [0.91, 5.86, 43.08], [-0.52, 6.33, 42.09], [-2.47, 3.57, 42.09], [-3.9, 10.8, 42.09], [-1.05, 4.63, 42.09], [-1.55, 2.38, 41.1], [1.96, 4.04, 41.1], [0.43, 6.02, 40.59], [0.83, 1.59, 40.59], [-0.6, 2.07, 39.6], [1.36, 4.84, 39.6], [-0.07, 3.77, 39.6], [2.78, 5.9, 39.6], [2.28, 3.65, 38.61], [-2.03, 2.55, 38.61], [0.35, 1.76, 38.09], [0.75, 5.63, 38.1], [-0.68, 6.1, 37.11], [-2.64, 3.34, 37.11], [-4.06, 10.57, 37.1], [-1.21, 4.41, 37.11], [-1.72, 2.14, 36.08], [1.79, 3.8, 36.1], [0.26, 5.79, 35.6], [0.68, 1.35, 35.58], [-0.74, 1.78, 34.58], [1.14, 4.6, 34.6], [-0.26, 3.51, 34.61], [2.61, 5.62, 34.62], [1.95, 3.29, 33.61], [-2.15, 2.25, 33.55], [0.12, 1.41, 33.01], [0.64, 5.41, 33.07], [-0.84, 5.98, 32.08], [-6.79, 5.63, 32.04], [-4.36, 10.15, 32.26], [-1.33, 4.2, 32.26], [-2.51, 3.1, 30.51], [2.19, 3.23, 30.7], [-2.66, 8.79, 50.96], [-3.3, 5.13, 50.93], [-4.09, 5.33, 49.49], [-2.23, 8.16, 49.5], [-3.64, 7.07, 49.41], [-4.67, 3.64, 49.41], [-1.27, 6.91, 48.64], [-5.6, 5.82, 48.64], [-3.14, 5.04, 48.02], [-2.82, 8.97, 48.04], [-4.27, 9.37, 47.08], [-6.18, 6.57, 47.07], [-3.73, 2.77, 47.05], [-4.76, 7.65, 47.05], [-5.27, 5.36, 46.11], [-1.81, 7.06, 46.11], [-3.33, 9.04, 45.56], [-2.89, 4.59, 45.55], [-4.35, 5.06, 44.58], [-2.39, 7.83, 44.58], [-3.82, 6.76, 44.58], [-0.97, 8.9, 44.59], [-1.47, 6.64, 43.59], [-5.78, 5.54, 43.59], [-3.4, 4.75, 43.08], [-3.0, 8.62, 43.08], [-4.43, 9.1, 42.09], [-6.39, 6.33, 42.09], [0.01, 8.03, 42.09], [-4.96, 7.4, 42.09], [-5.46, 5.15, 41.1], [-1.95, 6.81, 41.1], [-3.48, 8.79, 40.59], [-3.08, 4.36, 40.59], [-4.51, 4.84, 39.6], [-2.56, 7.6, 39.6], [-3.98, 6.53, 39.6], [-1.13, 8.67, 39.6], [-1.63, 6.41, 38.61], [-5.94, 5.31, 38.61], [-3.57, 4.53, 38.09], [-3.16, 8.39, 38.1], [-4.59, 8.87, 37.11], [-6.55, 6.1, 37.11], [-0.15, 7.8, 37.1], [-5.12, 7.17, 37.11], [-5.62, 4.9, 36.15], [-2.13, 6.59, 36.17], [-3.64, 8.56, 35.6], [-3.25, 4.13, 35.59], [-4.71, 4.62, 34.63], [-2.69, 7.34, 34.64], [-4.15, 6.3, 34.66], [-1.3, 8.45, 34.61], [-1.67, 6.19, 33.76], [-6.16, 5.06, 33.68], [-3.75, 4.4, 33.1], [-3.38, 8.06, 33.13], [-4.83, 8.45, 32.26], [-2.78, 3.24, 32.24], [-0.2, 7.66, 32.15], [-5.38, 6.79, 32.09], [-2.05, 9.79, 31.3], [-2.31, 6.48, 31.42]], "largest_force_eV_per_A": 0.087}, "notes_on_the_results": {"known_limit": "Where a line on other endings gives only their values, their warnings weren't printed. Such an ending may have a field, charge in its bands, next to no gap or rearranged atoms, as about half of those in a test of junctions did. Our DFT code often warns that a k-mesh, which is shifted off Γ, lacks the crystal's symmetry. For 107 bulk crystals with that warning, the HSE06 gaps were within 0.1 eV of VASP's. Its effect on the slabs is untested. A slab of diamond, Si, Ge or a Si–Ge alloy has its far face, away from the interface, capped with hydrogen, which the counts of atoms include.", "warnings": ["Alone, the slab of SiGe has states deep in its gap, as a face that isn't fully reconstructed does. Its bare levels, the dipole and the work may therefore be far from a real surface's.", "The interface has rearranged, moving an atom of F in AlF₃ by 1.5 Å. The work includes that, and another search could end elsewhere."]}, "run_times": ["structure search with the learned potential PET-MAD and D3 (206 atoms): 1,122 s on 16 vCPUs (AMD EPYC).", "r²SCAN+rVV10 potentials and edges of a bulk crystal in our DFT code, 2 runs (2 to 8 atoms): 3 to 9 s each on 16 vCPUs (AMD EPYC).", "HSE06 band edges of a bulk crystal in our DFT code, 2 runs (2 to 8 atoms): 4 to 10 s each on 16 vCPUs (AMD EPYC, Intel Xeon).", "r²SCAN+rVV10 relaxation of a slab in our DFT code, 9 runs (78 to 206 atoms): 65 to 3,628 s each on 16 vCPUs (AMD EPYC, Intel Xeon).", "r²SCAN+rVV10 single point of a slab in our DFT code, 7 runs (78 to 206 atoms): 25 to 174 s each on 16 vCPUs (AMD EPYC, Intel Xeon)."]}